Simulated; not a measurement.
{"formula": "RuPt2Al4", "space_group": "R-3m", "property": "plasma frequency and Fermi velocity", "method": {"name": "r²SCAN", "program": "The DFT code and BoltzTraP2 26.3.1", "known_error": "In our tests on 28 metals, its plasma frequencies missed the measured ones by 13% in the median and were mostly too high, most of all in the magnets Fe and FeSn, at 1.7 and 2.6 times the measured."}, "notes": ["BoltzTraP2 interpolated the bands from 213 irreducible k-points. The sums over the Fermi surface are at 300 K, without spin–orbit coupling. The plasma frequency is Drude's, unscreened. All electrons are taken to have one mean free path λ, which isn't calculated. Correlations that make electrons heavier are left out."], "structure": {"cell": {"a": 4.213, "c": 20.59}, "sites": [["Ru", "3a", 0, 0, 0], ["Pt", "6c", 0, 0, 0.2502], ["Al", "6c", 0, 0, 0.128], ["Al", "6c", 0, 0, 0.378]], "relaxed_in": "r²SCAN", "starting_structure": "a guess, made by putting other elements into another crystal's structure, and relaxing or resizing it with learned potentials"}, "values": {"plasma_frequency_eV": 4.86, "rms_fermi_velocity_1e5_m_per_s": 7.48, "resistivity_times_mean_free_path_1e-16_ohm_m2": 16.1, "lowest_plasma_frequency_eV": 2.97, "highest_plasma_frequency_eV": 5.57, "resistivity_times_mean_free_path_along_best_axis_1e-16_ohm_m2": 12.2, "resistivity_times_mean_free_path_along_worst_axis_1e-16_ohm_m2": 47.2}, "ground_state": {"method": "r²SCAN", "program": "dft", "energy_above_hull_meV_per_atom": 0, "magnetic_order": "none"}, "notes_on_the_results": {"notes": ["The plasma frequency is 5.57 eV in the ab plane and 2.97 along c, with a root mean square of 4.86. On their own k-mesh, these sums have 0.24 states per eV and atom at the Fermi level.", "The resistivity times λ is 12.2 × 10⁻¹⁶ Ω m² in the ab plane and 47.2 along c, with a harmonic mean of 16.1."]}, "run_times": {"this_property": ["r²SCAN single point with band energies, 2 runs (7 atoms, 500 k-points): 11 s (bands at 98 k-points) and 17 s (bands at 213 k-points) on 4 vCPUs (AMD EPYC).", "r²SCAN single point with band energies (7 atoms, 500 k-points, bands at 320 k-points): 8 s on 16 vCPUs (AMD EPYC).", "BoltzTraP2, band interpolation and Boltzmann transport, 2 runs (7 atoms, 4 bands): 9 s (213 irreducible k-points) and 11 s (98 irreducible k-points) on 4 vCPUs (AMD EPYC).", "Together these used 5.3 vCPU-minutes."]}}